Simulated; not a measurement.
{"reaction": "TiCpCl3 + HBr → TiCpBrCl2 + HCl", "what": "Protolysis in the gas: the Br of HBr takes the place of Cl on Ti, and that leaves with its H.", "abbreviations": {"Cp": "cyclopentadienyl, C5H5"}, "about": "One reaction of two uncharged molecules in the gas. The first is a precursor for atomic layer or chemical vapour deposition, a fragment of one or the product of its earlier exchanges, and the other a co-reactant, etchant, by-product or radical that it may meet. Such reactions run where doses overlap, and are only analogues of those on a surface. The reaction was listed by rule, so the same pair may react faster in another way, and its molecules may never have been made. Each is taken as a monomer, though some, such as BH3 and many of Al's, dimerise. Formulas show which atoms are joined, and no multiple bonds.", "method": {"program": "PySCF 2.15.1, in Gaussian basis sets with density fitting. Elements beyond Kr have scalar-relativistic core potentials, and lighter ones no relativity.", "search": "The learned potential OrbMol-v2 searched each molecule's shapes, conformers and spins. It sought the path from random guesses with the bonds half made, and by drawing the free molecules together, and followed each saddle down on both sides. Isomers of one complex are taken to interconvert freely.", "structures": "The lowest few forms of each molecule and the lowest path's saddles were relaxed in ωB97X-D3(BJ), in def2-TZVP with def2-SVP on C and H. So were that path's intermediates, and the reactants' complex and the deepest one where the potential binds them by over 34 kJ/mol, in one whole spin. That functional also gave the harmonic vibrations (by finite differences), the dipoles, the Mayer bond orders and the Hirshfeld charges, whose free atoms are spherical, spin-restricted Hartree–Fock ones.", "energies": "Single points on those structures in def2-TZVPD, with no counterpoise correction. ωB97M-V is the main method, and each molecule has the spin that is lowest in it. Open shells are unrestricted, and so is a singlet saddle, pair's complex or molecule with a partly filled d shell, where ωB97X-D3(BJ) finds that lower. Those states were tested for stability only in that functional, from which the others start. The d⁰ molecules of Cr, Ru and Os were tested too, unless a doubt says otherwise, but are taken as open shells only where all four functionals prefer that by 8 kJ/mol or more, since exact exchange favours it. Other singlet molecules are restricted and untested. r²SCAN has no exact exchange, and usually puts barriers too low. Spin–orbit coupling is left out, but for the levels of free O, OH and halogen atoms, which are from separate first-order PBE0 runs in our DFT code.", "CCSD(T)": "On restricted Hartree–Fock orbitals with a frozen core, in def2-TZVPP, plus MP2's change on going to def2-QZVPP. It isn't extrapolated to a complete basis. Transition metals' outer s and p shells, and the d shells of Ga to Br and In to I, are correlated in these valence bases with no counterpoise correction, which overbinds their saddles and complexes (by up to 26 kJ/mol, or 39%, in a few tests in MP2).", "thermal_terms": "Ideal gases at 1 bar, of rigid rotors with unscaled harmonic vibrations, each in one conformer. The entropy of modes under about 100 cm⁻¹ is damped by Grimme's formula. All the methods share these terms.", "rates": "Transition-state theory from the free reactants over each saddle, with Eckart's tunnelling. That is in series with their meeting, as hard spheres 5 Å across, and with the products' parting, by detailed balance with such a meeting (or for a single product, with its falling apart at kT/h). They're forward rates, in the limit of high pressure, with any complex in a steady state. An error of 10 kJ/mol changes one eightfold at 300 °C. The shared entropies' error can be tenfold too, and isn't in the spread."}, "known_errors": ["Against measurements on small molecules, ωB97M-V missed three of our five marks. Its reaction enthalpies are off by 7 kJ/mol on average (8%) in 27 cases with no transition metal, which passed, and by 20 (24%) in 14 with one, which missed. Its 16 rates of abstraction are off threefold on average, which passed. Its 12 other rates are off twentyfold, and their changes between like cases by 106%, which missed. The worst are its only two of transition metals: Ti(NMe2)4 with NH3 is ten million times too slow, for no known reason, and Fe(CO)4 with H2, which changes spin, 20,000 times too fast. Its 20 activation energies are off by 7 kJ/mol (42%), which missed. In that order CCSD(T), which lacks that Ti case, is off by 6%, 16%, elevenfold, eightfold and 21%. Four more cases have no calculated rate. Nearly all the rates are of silanes and germanes, and none is of Mo, W, Ru, Rh or Ir, nor of an exchange between centres, a silylation, an addition to an oxo or a transfer of O.", "In 47 random cases with a rate, most of them small, a separate search from other random starts gave one over ten times higher in 1 (2%), by 300,000 times, and over ten times lower in 2.", "DFT refines only the potential's lowest saddle for a stage, unless that fails. "], "molecules": {"TiCpCl3": {"spin": "singlet", "reacting_bonds": ["Ti–Cl 2.21 Å, order 1.14"], "dipole_D": 4.82, "symmetry_number": 1}, "HBr": {"spin": "singlet", "reacting_bonds": ["H–Br 1.42 Å, order 0.99"], "dipole_D": 0.95, "symmetry_number": 1}, "TiCpBrCl2": {"spin": "singlet", "reacting_bonds": ["Ti–Br 2.36 Å, order 1.11"], "dipole_D": 4.82, "symmetry_number": 1}, "HCl": {"spin": "singlet", "reacting_bonds": ["H–Cl 1.28 Å, order 0.99"], "dipole_D": 1.26, "symmetry_number": 1}}, "reaction_enthalpy_at_298_K_kJ_mol": {"ωB97M-V": -1.0, "PW6B95-D3(BJ)": -3.1, "PBE0-D3(BJ)": -3.2, "r²SCAN-D4": -0.8, "CCSD(T)": -6.1, "range": "5.3 kJ/mol, of values near zero", "signs": "too near zero to tell"}, "of_which_zero_point_kJ_mol": 0.8, "reaction_entropy_at_298_K_J_mol_K": -5.7, "ωB97M-V_reaction_free_energy_at_1_bar_kJ_mol": {"100 °C": 1.3, "200 °C": 2.0, "300 °C": 2.8, "400 °C": 3.6}, "paths": [{"whole_spin": "singlet", "tries": 176, "path": "The lowest found. A lower one may exist.", "stages": [{"saddle_between": "the reactants' complex and the products' complex, by descents on the potential, whose saddle is like this one", "imaginary_mode_cm-1": "282i", "enthalpy_over_the_free_reactants_at_298_K_kJ_mol": {"ωB97M-V": 57.0, "PW6B95-D3(BJ)": 46.6, "PBE0-D3(BJ)": 41.6, "r²SCAN-D4": 40.9, "range": "16.1 kJ/mol, 35% of their mean size", "signs": "agree"}, "of_which_zero_point_kJ_mol": -1.5, "entropy_at_298_K_J_mol_K": -167.1, "parting": ["Ti–Cl 2.48 Å, order 0.70", "H–Br 1.61 Å, order 0.55"], "forming": ["Ti–Br 2.78 Å, order 0.54", "H–Cl 1.61 Å, order 0.37"], "charge_on_the_first_reactants_atoms_e": 0.0, "structure_Å": "Ti 0.00 0.00 0.00; C -1.62 1.35 0.96; H -2.50 1.61 0.37; C -0.40 2.07 0.99; H -0.17 2.96 0.41; C 0.50 1.36 1.82; H 1.54 1.61 2.00; C -0.17 0.21 2.31; H 0.27 -0.58 2.92; C -1.48 0.21 1.78; H -2.23 -0.57 1.93; Cl -0.87 -2.05 -0.06; Cl 2.12 -1.17 0.57; Cl -0.99 0.61 -1.90; Br 2.11 1.44 -1.11; H 2.55 0.14 -0.27"}]}], "rates": {"°C": [100, 200, 300, 400], "log10_rate_constant_cm3_per_molecule_and_s": {"ωB97M-V": [-23.1, -21.3, -20.0, -19.1], "PW6B95-D3(BJ)": [-21.7, -20.1, -19.1, -18.3], "PBE0-D3(BJ)": [-21.0, -19.6, -18.6, -17.9], "r²SCAN-D4": [-20.9, -19.5, -18.6, -17.9], "range": [2.2, 1.8, 1.4, 1.2]}, "ωB97M-V_log10_chance_per_collision": [-13.6, -11.8, -10.6, -9.7], "ωB97M-V_limited_at_300_°C_by": "a saddle", "ωB97M-V_tunnelling_factor_at_the_highest_saddle": [1.1, 1.0, 1.0, 1.0]}, "run_times": ["search over shapes, conformers and spins, with the learned potential OrbMol-v2, 4 runs (2 to 14 atoms): 10 to 53 s each on 4 vCPUs (AMD EPYC).", "ωB97X-D3(BJ) relaxations and vibrations, and single points in four functionals, in PySCF, 2 runs (14 atoms): 940 to 1,301 s each on 8 vCPUs (AMD EPYC).", "ωB97X-D3(BJ) relaxations and vibrations, and single points in four functionals, in PySCF, 2 runs (2 atoms): 8 to 10 s each on 4 vCPUs (AMD EPYC).", "search for a reaction's path, with the learned potential OrbMol-v2, 2 runs (16 atoms): 293 to 540 s each on 16 vCPUs (AMD EPYC, Intel Xeon).", "ωB97X-D3(BJ) saddle search and vibrations, and single points in four functionals, in PySCF (16 atoms): 1,118 s on 16 vCPUs (AMD EPYC).", "CCSD(T) in a triple-zeta basis, and MP2 in that and a quadruple-zeta one, in PySCF, 2 runs (14 atoms): 2,905 to 8,871 s each on 32 vCPUs (AMD EPYC).", "CCSD(T) in a triple-zeta basis, and MP2 in that and a quadruple-zeta one, in PySCF, 2 runs (2 atoms): 4 to 6 s each on 4 vCPUs (AMD EPYC)."]}